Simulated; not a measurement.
{"property": "wetting of a surface by a metal: the energies of its first pseudomorphic layers", "metal": "Ag", "substrate": "Ir(110)", "series": ["Whole layers on Ir(110), by the metal", "Whole layers of Ag, by the substrate"], "slab": "The slab was cut from the bulk crystal, and its lowest 3 atoms are held. Its cell has 11 atoms.", "method": "Plane-wave PAW DFT, with a dipole correction, a 18×13 k-mesh shifted off Γ and 0.15 eV of Gaussian smearing, from which the energies are extrapolated to none. r²SCAN+rVV10 (cutoff 570 eV) chose the structures. PBEsol (420 eV), rev-vdW-DF2 (420 eV) and RPBE (420 eV) relaxed those again wherever they give a value, with no wider search. Each of these has its own lattice constant. In the DFT code each final energy had a search for lower electronic states with collinear spins, which doesn't try every magnetic order. There is no spin–orbit, zero-point or thermal term, and no vibrations were calculated. The free atom is in each method's lowest state, which needn't be the real atom's.", "search": "Each layer has one atom in the face's smallest cell. It was relaxed from each deep hollow of the best stack so far. The stacks of two and three were also built whole on the clean slab, with each layer in either of its two deepest places, and relaxed. Each method then relaxed the best again from a shifted start with no symmetry, while the other places may be saddles. The buried layer began as the first, with its atom and the substrate's top one swapped. The face's smallest cell allows nothing with a longer period, such as a slightly denser or looser layer, a dislocation, a ripple, or an alloy or antiferromagnetic order within a layer, any of which could lie lower. The clean face is unreconstructed too, which favours wetting where the real one reconstructs.", "definitions": "A layer's energy is the best stack's with it less the best without it, for each atom, over the unstrained bulk metal. If the first is negative, a whole layer is lower than large islands on this bare surface, so the metal wets it in equilibrium. If it's positive, this pseudomorphic layer alone doesn't wet.", "known_errors": "This method missed our own mark against measurements. In r²SCAN+rVV10 the first layer's sign gave the observed growth in 29 of 35 pairs, and wrongly said 'wets' in 1 and 'does not wet' in 5, while guessing that metals alone are wetted gets 29. Most of the latter misses are cobalt's. Real growth needn't be in equilibrium, and no nitride or carbide was among those pairs. On twelve of their own faces, metals' layers, which should be zero, were within 0.04 eV of it (about 1% of their cohesive energies). The smallest cell can hold a layer that isn't stable. ", "layers'_energies_over_the_bulk_metal_eV": {"layer 1": {"r²SCAN+rVV10": -0.61, "PBEsol": -0.62, "rev-vdW-DF2": -0.6, "RPBE": -0.54}, "layer 2": {"r²SCAN+rVV10": -0.04, "PBEsol": -0.03, "rev-vdW-DF2": -0.03, "RPBE": 0.02}, "layer 3": {"r²SCAN+rVV10": 0.0, "PBEsol": 0.01, "rev-vdW-DF2": 0.01, "RPBE": 0.04}}, "agreement_on_the_sign": {"layer 1": "all 4 methods agree", "layer 2": "too close to tell, as a value is within 0.04 eV of zero", "layer 3": "too close to tell, as a value is within 0.04 eV of zero"}, "first_layer's_change_of_the_surface_energy_J_per_m2": {"r²SCAN+rVV10": -0.94, "PBEsol": -0.96, "rev-vdW-DF2": -0.91, "RPBE": -0.81}, "first_layer's_binding_against_free_atoms_eV": {"r²SCAN+rVV10": 3.78, "PBEsol": 3.71, "rev-vdW-DF2": 3.36, "RPBE": 2.56}, "first_layer_buried_under_the_substrate's_top_layer_over_lying_on_it_eV": {"r²SCAN+rVV10": 1.98, "PBEsol": 1.94, "rev-vdW-DF2": 1.89, "RPBE": 1.93}, "free_atom's_unpaired_electrons": {"r²SCAN+rVV10": 1.0, "PBEsol": 1.0, "rev-vdW-DF2": 1.0, "RPBE": 1.0}, "bulk_metal_cohesive_energy_eV": {"r²SCAN+rVV10": 3.17, "PBEsol": 3.09, "rev-vdW-DF2": 2.77, "RPBE": 2.02}, "in_r²SCAN+rVV10": {"surface_cell_ang": [[2.711, 0.0], [0.0, 3.834]], "bulk_metal": "fcc, with a = 4.077 Å", "principal_strains_of_the_layers_percent": {"against its own fcc (110)": [-6.0, -6.0]}, "clean_slab": {"work_function_eV": 4.93}, "with 1 layer": {"neighbours_beneath_from_the_first_layer_up": ["4 Ir at 2.83 Å and 1 Ir at 2.87 Å, and straight above Ir at a depth of 2.87 Å"], "bader_charges_from_the_first_layer_up_e": [0.1], "Hirshfeld_moments_from_the_first_layer_up_muB": [0.0], "top_layer's_d_band_centre_within_-10_to_8_eV_of_the_Fermi_level_eV": -4.02, "work_function_eV": 4.5, "atoms_ang": ["Ir 0.000 0.000 2.000", "Ir 1.356 1.917 3.356", "Ir 0.000 0.000 4.711", "Ir 1.356 1.917 6.077", "Ir 0.000 0.000 7.396", "Ir 1.356 1.917 8.776", "Ir 0.000 0.000 10.122", "Ir 1.356 1.917 11.467", "Ir 0.000 0.000 12.822", "Ir 1.356 1.917 14.189", "Ir 0.000 0.000 15.484", "Ag 1.356 1.917 17.062"]}, "with 2 layers": {"neighbours_beneath_from_the_first_layer_up": ["4 Ir at 2.84 Å and 1 Ir at 2.88 Å, and straight above Ir at a depth of 2.88 Å", "4 Ag at 2.77 Å and 1 Ir at 3.08 Å, and straight above Ir at a depth of 3.08 Å"], "bader_charges_from_the_first_layer_up_e": [0.07, 0.03], "Hirshfeld_moments_from_the_first_layer_up_muB": [0.0, 0.0], "top_layer's_d_band_centre_within_-10_to_8_eV_of_the_Fermi_level_eV": -4.3, "work_function_eV": 4.19, "atoms_ang": ["Ir 0.000 0.000 2.000", "Ir 1.356 1.917 3.356", "Ir 0.000 0.000 4.711", "Ir 1.355 1.917 6.081", "Ir 0.000 0.000 7.392", "Ir 1.355 1.917 8.773", "Ir 0.000 0.000 10.130", "Ir 1.356 1.917 11.460", "Ir 0.000 0.000 12.836", "Ir 1.356 1.917 14.194", "Ir 0.001 0.000 15.475", "Ag 1.356 1.917 17.078", "Ag 2.712 3.834 18.554"]}, "with 3 layers": {"neighbours_beneath_from_the_first_layer_up": ["4 Ir at 2.83 Å and 1 Ir at 2.87 Å, and straight above Ir at a depth of 2.87 Å", "4 Ag at 2.81 Å and 1 Ir at 3.13 Å, and straight above Ir at a depth of 3.13 Å", "4 Ag at 2.80 Å and 1 Ag at 3.08 Å, and straight above Ag at a depth of 3.08 Å"], "bader_charges_from_the_first_layer_up_e": [0.08, 0.03, 0.0], "Hirshfeld_moments_from_the_first_layer_up_muB": [0.0, 0.0, 0.0], "top_layer's_d_band_centre_within_-10_to_8_eV_of_the_Fermi_level_eV": -4.35, "work_function_eV": 4.23, "atoms_ang": ["Ir 0.000 0.000 2.000", "Ir 1.356 1.917 3.356", "Ir 0.000 0.000 4.711", "Ir 1.355 1.917 6.075", "Ir -0.001 0.000 7.393", "Ir 1.354 1.917 8.773", "Ir -0.001 0.000 10.121", "Ir 1.354 1.917 11.461", "Ir -0.002 0.000 12.827", "Ir 1.354 1.917 14.186", "Ir -0.002 0.000 15.480", "Ag 1.354 1.917 17.058", "Ag 2.709 3.834 18.610", "Ag 4.065 5.751 20.142"]}, "with the buried layer": {"top_atoms_ang": ["Ir 0.000 0.000 12.824", "Ir 1.356 1.917 14.174", "Ag 0.000 0.000 15.645", "Ir 1.356 1.917 16.872"]}}, "run_times": ["r²SCAN+rVV10 relaxation of a bulk metal in the DFT code, 2 runs (1 atoms): 9 to 12 s each on 8 vCPUs (AMD EPYC).", "r²SCAN+rVV10 relaxation of a clean slab (11 atoms): 221 s on 16 vCPUs (AMD EPYC).", "r²SCAN+rVV10 relaxation of whole layers, with the search for lower states, in the DFT code, 16 runs (12 to 14 atoms): 246 to 3,257 s each on 8 vCPUs (AMD EPYC, Intel Xeon).", "r²SCAN+rVV10 relaxation of whole layers from a shifted start, with no symmetry, in the DFT code, 4 runs (12 to 14 atoms): 73 to 560 s each on 8 vCPUs (AMD EPYC).", "PBEsol relaxation of a bulk metal in the DFT code, 2 runs (1 atoms): 8 s each on 8 vCPUs (AMD EPYC).", "PBEsol relaxation of a clean slab (11 atoms): 13 s on 16 vCPUs (AMD EPYC).", "PBEsol relaxation of whole layers, with the search for lower states, in the DFT code, 4 runs (12 to 14 atoms): 78 to 105 s each on 8 vCPUs (AMD EPYC).", "PBEsol relaxation of whole layers from a shifted start, with no symmetry, in the DFT code, 4 runs (12 to 14 atoms): 56 to 85 s each on 8 vCPUs (AMD EPYC).", "rev-vdW-DF2 relaxation of a bulk metal in the DFT code, 2 runs (1 atoms): 6 to 7 s each on 8 vCPUs (AMD EPYC).", "rev-vdW-DF2 relaxation of a clean slab (11 atoms): 15 s on 16 vCPUs (AMD EPYC).", "rev-vdW-DF2 relaxation of whole layers, with the search for lower states, in the DFT code, 4 runs (12 to 14 atoms): 81 to 131 s each on 8 vCPUs (AMD EPYC).", "rev-vdW-DF2 relaxation of whole layers from a shifted start, with no symmetry, in the DFT code, 4 runs (12 to 14 atoms): 50 to 86 s each on 8 vCPUs (AMD EPYC).", "RPBE relaxation of a bulk metal in the DFT code, 2 runs (1 atoms): 8 to 9 s each on 8 vCPUs (AMD EPYC).", "RPBE relaxation of a clean slab (11 atoms): 15 s on 16 vCPUs (AMD EPYC).", "RPBE relaxation of whole layers, with the search for lower states, in the DFT code, 4 runs (12 to 14 atoms): 88 to 144 s each on 8 vCPUs (AMD EPYC).", "RPBE relaxation of whole layers from a shifted start, with no symmetry, in the DFT code, 4 runs (12 to 14 atoms): 53 to 70 s each on 8 vCPUs (AMD EPYC).", "r²SCAN+rVV10 single point of a clean slab, with the search for lower states, in the DFT code (11 atoms): 200 s on 16 vCPUs (AMD EPYC).", "r²SCAN+rVV10 states of a free atom in the DFT code (1 atoms): 38 s on 8 vCPUs (AMD EPYC).", "PBEsol single point of a clean slab, with the search for lower states, in the DFT code (11 atoms): 48 s on 16 vCPUs (AMD EPYC).", "PBEsol states of a free atom in the DFT code (1 atoms): 9 s on 8 vCPUs (AMD EPYC).", "rev-vdW-DF2 single point of a clean slab, with the search for lower states, in the DFT code (11 atoms): 61 s on 16 vCPUs (AMD EPYC).", "rev-vdW-DF2 states of a free atom in the DFT code (1 atoms): 23 s on 8 vCPUs (AMD EPYC).", "RPBE single point of a clean slab, with the search for lower states, in the DFT code (11 atoms): 53 s on 16 vCPUs (AMD EPYC).", "RPBE states of a free atom in the DFT code (1 atoms): 10 s on 8 vCPUs (AMD EPYC)."]}